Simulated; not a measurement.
{"series": "Clusters of 6 atoms on monolayer WS₂", "what_changes": "the metal", "about": "These values are gathered from the members' own records, and the series may have further members that aren't given here. A pair of members is compared in the methods that have both. The methods disagree on it if two put it in opposite orders, each by more than any stated margin, and it's otherwise too close to tell if one is within that margin. Signs are counted likewise. A percentage is null where the mean size is within the margin. Agreement between methods doesn't show that they're right.", "quantities": [{"quantity": "heaped less flat, for the whole cluster (positive if flat is lower), in eV", "methods_and_checks": ["Slab DFT in our DFT code, on the lowest flat and heaped clusters that a search with learned potentials and DFT found. Each semilocal method relaxed those, and any hybrid's or VASP's values are single points. A positive binding is a gain. One that breaks or much stretches a bond of the slab counts as reacted, and is used only where no other was found, or where most clusters react. A cluster is heaped if an atom sits on top of others, or stands over 1.2 Å above one and clearly further from the slab, so an upright one counts. Any other is called flat, and can be tilted, puckered or even three-dimensional. Either may be a saddle. This method missed our own marks against measurements. In r²SCAN+rVV10, dimers' binding on metals had a median error of 47% (0.09 eV; always guessing the measured median gives 34%), too strong in 6 of 14, with the right sign in 10 of 11 changes over 0.1 eV. Lone atoms' binding, nearly all on metals, had a median error of 26% (0.53 eV; always guessing the measured median gives 15%), too strong in 21 of 26, with the right sign in 48 of 62 changes over 0.1 eV. Whether the flat cluster of six is the lower gave the observed wetting in 50 of 59 pairs, and wrongly said 'wets' in 9 and 'does not wet' in 0, while guessing that metals alone are wetted gets 50. No nitride, silica or passivated face was among these. The search can miss a form's lowest cluster, and the slab, its mesh or a sheet's cell can be too small. A search of twice the effort from another seed, on 25 random pairs whose surface mostly stays intact, ended over 0.1 eV lower for 8 of 129 structures and as much higher for 1 (by at most 1.2 eV, or 11% of that one's binding against free atoms). It found 6 forms that the first hadn't, and missed 3. With a denser mesh (and a metal one layer thicker) or a wider sheet, the binding per atom of 12 clusters of four against free atoms moved by at most 0.09 eV (2%). Heaped less flat moved by at most 0.11 eV (10% of its mean size), but for one case whose new search missed the lowest heap, by 2.0 eV."], "members": [{"member": "Ag", "note": "Its flat form's atoms differ in height by 0.9 Å, so that form isn't a level layer. Its own record lists doubts.", "r²SCAN+rVV10": -0.24, "PBEsol": -0.25, "rev-vdW-DF2": -0.13, "HSE06+D3(BJ)": -0.19}, {"member": "Al", "note": "Its own record lists doubts.", "r²SCAN+rVV10": -0.77, "PBEsol": -1.07, "rev-vdW-DF2": -0.63, "HSE06+D3(BJ)": -0.59}, {"member": "Au", "note": "Its flat form's atoms differ in height by 1.0 Å, so that form isn't a level layer. Its own record lists doubts.", "r²SCAN+rVV10": -0.16, "PBEsol": -0.38, "rev-vdW-DF2": -0.18, "HSE06+D3(BJ)": 0.2}, {"member": "Bi", "note": "Its own record lists doubts.", "r²SCAN+rVV10": -2.09, "PBEsol": -2.28, "rev-vdW-DF2": -1.91, "HSE06+D3(BJ)": -1.97}, {"member": "Co", "note": "A reacted structure lies 0.3 eV lower in r²SCAN+rVV10. Its own record lists doubts.", "r²SCAN+rVV10": -1.15, "PBEsol": -2.56, "rev-vdW-DF2": -1.9, "HSE06+D3(BJ)": -0.18}, {"member": "Cu", "note": "Its flat form's atoms differ in height by 0.8 Å, so that form isn't a level layer.", "r²SCAN+rVV10": -0.25, "PBEsol": -0.28, "rev-vdW-DF2": -0.16, "HSE06+D3(BJ)": -0.17}, {"member": "Fe", "note": "Its flat form's atoms differ in height by 1.6 Å, so that form isn't a level layer. Its own record lists doubts.", "r²SCAN+rVV10": -1.63, "PBEsol": -2.01, "HSE06+D3(BJ)": -0.92}, {"member": "Ir", "note": "Its own record lists doubts.", "r²SCAN+rVV10": -1.29, "PBEsol": -0.85, "rev-vdW-DF2": -1.01, "HSE06+D3(BJ)": -1.07}, {"member": "Mn", "note": "Its flat form's atoms differ in height by 0.9 Å, so that form isn't a level layer. In PBEsol and rev-vdW-DF2 its lone adatom is another, from a wider search. Its own record lists doubts.", "r²SCAN+rVV10": -0.93, "PBEsol": -1.57, "rev-vdW-DF2": -1.73, "HSE06+D3(BJ)": 0.07}, {"member": "Mo", "note": "In rev-vdW-DF2 its lone adatom is another, from a wider search. Its own record lists doubts.", "r²SCAN+rVV10": -2.44, "PBEsol": -2.9, "rev-vdW-DF2": -2.36, "HSE06+D3(BJ)": -1.73}, {"member": "Nb", "note": "Its own record lists doubts.", "r²SCAN+rVV10": -2.77, "PBEsol": -2.88, "rev-vdW-DF2": -2.57, "HSE06+D3(BJ)": -2.6}, {"member": "Ni", "note": "Its own record lists doubts.", "r²SCAN+rVV10": 0.23, "PBEsol": 1.32, "rev-vdW-DF2": 0.48, "HSE06+D3(BJ)": -0.12}, {"member": "Pt", "note": "Its own record lists doubts.", "r²SCAN+rVV10": -1.5, "PBEsol": -1.28, "rev-vdW-DF2": -1.36, "HSE06+D3(BJ)": -1.2}, {"member": "Re", "note": "Its own record lists doubts.", "r²SCAN+rVV10": -2.94, "PBEsol": -3.13, "rev-vdW-DF2": -2.62, "HSE06+D3(BJ)": -2.35}, {"member": "Rh", "note": "Its flat form's atoms differ in height by 0.9 Å, so that form isn't a level layer. Its own record lists doubts.", "r²SCAN+rVV10": -0.71, "PBEsol": -0.49, "rev-vdW-DF2": -0.79, "HSE06+D3(BJ)": -0.5}, {"member": "Ru", "note": "Its flat form's atoms differ in height by 0.9 Å, so that form isn't a level layer. Its own record lists doubts.", "r²SCAN+rVV10": -2.24, "PBEsol": -1.54, "rev-vdW-DF2": -1.76, "HSE06+D3(BJ)": -2.05}, {"member": "Sb", "note": "Its flat form's atoms differ in height by 1.1 Å, so that form isn't a level layer. Its own record lists doubts.", "r²SCAN+rVV10": -1.92, "PBEsol": -1.91, "rev-vdW-DF2": -1.65, "HSE06+D3(BJ)": -1.87}, {"member": "Sn", "note": "Its flat form's atoms differ in height by 1.2 Å, so that form isn't a level layer. Its own record lists doubts.", "r²SCAN+rVV10": -1.09, "PBEsol": -1.14, "rev-vdW-DF2": -0.92, "HSE06+D3(BJ)": -0.65}, {"member": "Ta", "note": "Its flat form's atoms differ in height by 0.9 Å, so that form isn't a level layer. A reacted structure lies 1.4 eV lower in r²SCAN+rVV10. Its own record lists doubts.", "r²SCAN+rVV10": -4.04, "rev-vdW-DF2": -3.98, "HSE06+D3(BJ)": -3.7}, {"member": "Ti", "note": "A reacted structure lies 5.4 eV lower in r²SCAN+rVV10. Its own record lists doubts.", "r²SCAN+rVV10": -0.32, "PBEsol": 0.24, "rev-vdW-DF2": 0.01, "HSE06+D3(BJ)": -0.39}, {"member": "W", "note": "Its own record lists doubts.", "r²SCAN+rVV10": -3.28, "PBEsol": -3.57, "rev-vdW-DF2": -2.98, "HSE06+D3(BJ)": -2.88}, {"member": "Zn", "note": "Its own record lists doubts.", "r²SCAN+rVV10": 0.24, "PBEsol": 0.24, "rev-vdW-DF2": 0.2, "HSE06+D3(BJ)": 0.37}]}, {"quantity": "binding per atom, against lone adatoms, in eV", "methods_and_checks": ["Slab DFT in our DFT code, on the lowest flat and heaped clusters that a search with learned potentials and DFT found. Each semilocal method relaxed those, and any hybrid's or VASP's values are single points. A positive binding is a gain. One that breaks or much stretches a bond of the slab counts as reacted, and is used only where no other was found, or where most clusters react. A cluster is heaped if an atom sits on top of others, or stands over 1.2 Å above one and clearly further from the slab, so an upright one counts. Any other is called flat, and can be tilted, puckered or even three-dimensional. Either may be a saddle. This method missed our own marks against measurements. In r²SCAN+rVV10, dimers' binding on metals had a median error of 47% (0.09 eV; always guessing the measured median gives 34%), too strong in 6 of 14, with the right sign in 10 of 11 changes over 0.1 eV. Lone atoms' binding, nearly all on metals, had a median error of 26% (0.53 eV; always guessing the measured median gives 15%), too strong in 21 of 26, with the right sign in 48 of 62 changes over 0.1 eV. Whether the flat cluster of six is the lower gave the observed wetting in 50 of 59 pairs, and wrongly said 'wets' in 9 and 'does not wet' in 0, while guessing that metals alone are wetted gets 50. No nitride, silica or passivated face was among these. The search can miss a form's lowest cluster, and the slab, its mesh or a sheet's cell can be too small. A search of twice the effort from another seed, on 25 random pairs whose surface mostly stays intact, ended over 0.1 eV lower for 8 of 129 structures and as much higher for 1 (by at most 1.2 eV, or 11% of that one's binding against free atoms). It found 6 forms that the first hadn't, and missed 3. With a denser mesh (and a metal one layer thicker) or a wider sheet, the binding per atom of 12 clusters of four against free atoms moved by at most 0.09 eV (2%). Heaped less flat moved by at most 0.11 eV (10% of its mean size), but for one case whose new search missed the lowest heap, by 2.0 eV."], "members": [{"member": "Ag", "note": "Its flat form's atoms differ in height by 0.9 Å, so that form isn't a level layer. Its own record lists doubts.", "r²SCAN+rVV10": 1.22, "PBEsol": 1.22, "rev-vdW-DF2": 1.13, "HSE06+D3(BJ)": 1.12}, {"member": "Al", "note": "Its own record lists doubts.", "r²SCAN+rVV10": 1.22, "PBEsol": 1.15, "rev-vdW-DF2": 0.98, "HSE06+D3(BJ)": 1.15}, {"member": "Au", "note": "Its flat form's atoms differ in height by 1.0 Å, so that form isn't a level layer. Its own record lists doubts.", "r²SCAN+rVV10": 1.52, "PBEsol": 1.6, "rev-vdW-DF2": 1.42, "HSE06+D3(BJ)": 1.43}, {"member": "Bi", "note": "Its own record lists doubts.", "r²SCAN+rVV10": 1.81, "PBEsol": 2.21, "rev-vdW-DF2": 2.04, "HSE06+D3(BJ)": 1.85}, {"member": "Co", "note": "A reacted structure lies 0.3 eV lower in r²SCAN+rVV10. Its own record lists doubts.", "r²SCAN+rVV10": 0.78, "PBEsol": 0.71, "rev-vdW-DF2": 0.78, "HSE06+D3(BJ)": 0.89}, {"member": "Cu", "note": "Its flat form's atoms differ in height by 0.8 Å, so that form isn't a level layer.", "r²SCAN+rVV10": 1.15, "PBEsol": 1.1, "rev-vdW-DF2": 1.16, "HSE06+D3(BJ)": 1.15}, {"member": "Fe", "note": "Its flat form's atoms differ in height by 1.6 Å, so that form isn't a level layer. Its own record lists doubts.", "r²SCAN+rVV10": 1.19, "PBEsol": 1.09, "rev-vdW-DF2": 1.17, "HSE06+D3(BJ)": 1.15}, {"member": "Ir", "note": "Its own record lists doubts.", "r²SCAN+rVV10": 1.94, "PBEsol": 1.77, "rev-vdW-DF2": 1.91, "HSE06+D3(BJ)": 1.63}, {"member": "Mn", "note": "Its flat form's atoms differ in height by 0.9 Å, so that form isn't a level layer. In PBEsol and rev-vdW-DF2 its lone adatom is another, from a wider search. Its own record lists doubts.", "r²SCAN+rVV10": 1.12, "PBEsol": 1.22, "rev-vdW-DF2": 1.26, "HSE06+D3(BJ)": 0.9}, {"member": "Mo", "note": "In rev-vdW-DF2 its lone adatom is another, from a wider search. Its own record lists doubts.", "r²SCAN+rVV10": 2.49, "HSE06+D3(BJ)": 2.18}, {"member": "Nb", "note": "Its own record lists doubts.", "r²SCAN+rVV10": 2.4, "PBEsol": 2.76, "HSE06+D3(BJ)": 2.24}, {"member": "Ni", "note": "Its own record lists doubts.", "r²SCAN+rVV10": 0.16, "PBEsol": 0.16, "rev-vdW-DF2": 0.15, "HSE06+D3(BJ)": 0.14}, {"member": "Pt", "note": "Its own record lists doubts.", "r²SCAN+rVV10": 1.33, "PBEsol": 1.1, "rev-vdW-DF2": 1.24, "HSE06+D3(BJ)": 1.06}, {"member": "Re", "note": "Its own record lists doubts.", "r²SCAN+rVV10": 3.51, "PBEsol": 3.53, "rev-vdW-DF2": 3.57, "HSE06+D3(BJ)": 3.15}, {"member": "Rh", "note": "Its flat form's atoms differ in height by 0.9 Å, so that form isn't a level layer. Its own record lists doubts.", "r²SCAN+rVV10": 1.01, "PBEsol": 1.0, "rev-vdW-DF2": 1.06, "HSE06+D3(BJ)": 0.78}, {"member": "Ru", "note": "Its flat form's atoms differ in height by 0.9 Å, so that form isn't a level layer. Its own record lists doubts.", "r²SCAN+rVV10": 1.48, "PBEsol": 1.58, "rev-vdW-DF2": 1.61, "HSE06+D3(BJ)": 1.13}, {"member": "Sb", "note": "Its flat form's atoms differ in height by 1.1 Å, so that form isn't a level layer. Its own record lists doubts.", "r²SCAN+rVV10": 2.12, "PBEsol": 2.44, "rev-vdW-DF2": 2.23, "HSE06+D3(BJ)": 2.09}, {"member": "Sn", "note": "Its flat form's atoms differ in height by 1.2 Å, so that form isn't a level layer. Its own record lists doubts.", "r²SCAN+rVV10": 1.77, "PBEsol": 1.93, "rev-vdW-DF2": 1.73, "HSE06+D3(BJ)": 1.65}, {"member": "Ta", "note": "Its flat form's atoms differ in height by 0.9 Å, so that form isn't a level layer. A reacted structure lies 1.4 eV lower in r²SCAN+rVV10. Its own record lists doubts.", "r²SCAN+rVV10": 3.23, "HSE06+D3(BJ)": 3.2}, {"member": "Ti", "note": "A reacted structure lies 5.4 eV lower in r²SCAN+rVV10. Its own record lists doubts.", "r²SCAN+rVV10": 1.42, "HSE06+D3(BJ)": 1.29}, {"member": "W", "note": "Its own record lists doubts.", "r²SCAN+rVV10": 3.56, "HSE06+D3(BJ)": 3.37}, {"member": "Zn", "note": "Its own record lists doubts.", "r²SCAN+rVV10": 0.42, "PBEsol": 0.43, "rev-vdW-DF2": 0.2, "HSE06+D3(BJ)": 0.18}]}, {"quantity": "energy per atom over the bulk metal, in eV", "methods_and_checks": ["Slab DFT in our DFT code, on the lowest flat and heaped clusters that a search with learned potentials and DFT found. Each semilocal method relaxed those, and any hybrid's or VASP's values are single points. A positive binding is a gain. One that breaks or much stretches a bond of the slab counts as reacted, and is used only where no other was found, or where most clusters react. A cluster is heaped if an atom sits on top of others, or stands over 1.2 Å above one and clearly further from the slab, so an upright one counts. Any other is called flat, and can be tilted, puckered or even three-dimensional. Either may be a saddle. This method missed our own marks against measurements. In r²SCAN+rVV10, dimers' binding on metals had a median error of 47% (0.09 eV; always guessing the measured median gives 34%), too strong in 6 of 14, with the right sign in 10 of 11 changes over 0.1 eV. Lone atoms' binding, nearly all on metals, had a median error of 26% (0.53 eV; always guessing the measured median gives 15%), too strong in 21 of 26, with the right sign in 48 of 62 changes over 0.1 eV. Whether the flat cluster of six is the lower gave the observed wetting in 50 of 59 pairs, and wrongly said 'wets' in 9 and 'does not wet' in 0, while guessing that metals alone are wetted gets 50. No nitride, silica or passivated face was among these. The search can miss a form's lowest cluster, and the slab, its mesh or a sheet's cell can be too small. A search of twice the effort from another seed, on 25 random pairs whose surface mostly stays intact, ended over 0.1 eV lower for 8 of 129 structures and as much higher for 1 (by at most 1.2 eV, or 11% of that one's binding against free atoms). It found 6 forms that the first hadn't, and missed 3. With a denser mesh (and a metal one layer thicker) or a wider sheet, the binding per atom of 12 clusters of four against free atoms moved by at most 0.09 eV (2%). Heaped less flat moved by at most 0.11 eV (10% of its mean size), but for one case whose new search missed the lowest heap, by 2.0 eV."], "members": [{"member": "Ag", "note": "Its flat form's atoms differ in height by 0.9 Å, so that form isn't a level layer. Its own record lists doubts.", "r²SCAN+rVV10": 1.25, "PBEsol": 1.2, "rev-vdW-DF2": 1.06}, {"member": "Al", "note": "Its own record lists doubts.", "r²SCAN+rVV10": 1.42, "PBEsol": 1.34, "rev-vdW-DF2": 1.19}, {"member": "Au", "note": "Its flat form's atoms differ in height by 1.0 Å, so that form isn't a level layer. Its own record lists doubts.", "r²SCAN+rVV10": 1.33, "PBEsol": 1.23, "rev-vdW-DF2": 1.12}, {"member": "Co", "note": "A reacted structure lies 0.3 eV lower in r²SCAN+rVV10. Its own record lists doubts.", "r²SCAN+rVV10": 1.97, "PBEsol": 1.94, "rev-vdW-DF2": 1.89}, {"member": "Cu", "note": "Its flat form's atoms differ in height by 0.8 Å, so that form isn't a level layer.", "r²SCAN+rVV10": 1.54, "PBEsol": 1.46, "rev-vdW-DF2": 1.32}, {"member": "Fe", "note": "Its flat form's atoms differ in height by 1.6 Å, so that form isn't a level layer. Its own record lists doubts.", "r²SCAN+rVV10": 2.05, "PBEsol": 2.0, "rev-vdW-DF2": 1.91}, {"member": "Ir", "note": "Its own record lists doubts.", "r²SCAN+rVV10": 2.84, "PBEsol": 2.87, "rev-vdW-DF2": 2.71}, {"member": "Mo", "note": "In rev-vdW-DF2 its lone adatom is another, from a wider search. Its own record lists doubts.", "r²SCAN+rVV10": 2.69, "PBEsol": 2.58, "rev-vdW-DF2": 2.53}, {"member": "Nb", "note": "Its own record lists doubts.", "r²SCAN+rVV10": 2.31, "PBEsol": 2.26, "rev-vdW-DF2": 2.21}, {"member": "Ni", "note": "Its own record lists doubts.", "r²SCAN+rVV10": 1.7, "PBEsol": 1.49, "rev-vdW-DF2": 1.56}, {"member": "Pt", "note": "Its own record lists doubts.", "r²SCAN+rVV10": 2.0, "PBEsol": 1.99, "rev-vdW-DF2": 1.87}, {"member": "Re", "note": "Its own record lists doubts.", "r²SCAN+rVV10": 3.31, "PBEsol": 3.24, "rev-vdW-DF2": 3.15}, {"member": "Rh", "note": "Its flat form's atoms differ in height by 0.9 Å, so that form isn't a level layer. Its own record lists doubts.", "r²SCAN+rVV10": 2.1, "PBEsol": 2.11, "rev-vdW-DF2": 2.06}, {"member": "Ru", "note": "Its flat form's atoms differ in height by 0.9 Å, so that form isn't a level layer. Its own record lists doubts.", "r²SCAN+rVV10": 2.67, "PBEsol": 2.73, "rev-vdW-DF2": 2.68}, {"member": "Ta", "note": "Its flat form's atoms differ in height by 0.9 Å, so that form isn't a level layer. A reacted structure lies 1.4 eV lower in r²SCAN+rVV10. Its own record lists doubts.", "r²SCAN+rVV10": 2.73, "PBEsol": 2.6, "rev-vdW-DF2": 2.52}, {"member": "Ti", "note": "A reacted structure lies 5.4 eV lower in r²SCAN+rVV10. Its own record lists doubts.", "r²SCAN+rVV10": 1.6, "PBEsol": 1.52, "rev-vdW-DF2": 1.56}, {"member": "W", "note": "Its own record lists doubts.", "r²SCAN+rVV10": 3.37, "PBEsol": 3.18, "rev-vdW-DF2": 3.1}, {"member": "Zn", "note": "Its own record lists doubts.", "r²SCAN+rVV10": 1.1, "PBEsol": 1.03, "rev-vdW-DF2": 0.75}], "agreement": {"margin": 0.04, "all methods": {"on_each_member's_sign": {"agree": 18, "disagree": 0}, "on_each_pair's_order": {"agree": 142, "disagree": 2, "too_close_to_tell": 9}}, "PBEsol against r²SCAN+rVV10": {"on_each_member's_sign": {"agree": 18, "disagree": 0}, "on_each_pair's_order": {"agree": 144, "disagree": 2, "too_close_to_tell": 7}, "mean_difference": -0.0672, "mean_absolute_difference_as_percent_of_the_mean_size": 3.7, "mean_absolute_difference_in_changes_between_members_as_percent_of_their_mean_size": 9.5}, "rev-vdW-DF2 against r²SCAN+rVV10": {"on_each_member's_sign": {"agree": 18, "disagree": 0}, "on_each_pair's_order": {"agree": 144, "disagree": 2, "too_close_to_tell": 7}, "mean_difference": -0.155, "mean_absolute_difference_as_percent_of_the_mean_size": 7.4, "mean_absolute_difference_in_changes_between_members_as_percent_of_their_mean_size": 12.4}}}]}